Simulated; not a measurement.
{"formula": "Y5Ge4", "space_group": "Cmce", "property": "orbital make-up of the electronic states", "method": {"name": "r²SCAN, with Löwdin's projections of the states", "program": "our DFT code", "known_error": "In our tests on 61 crystals, our DFT code and VASP agreed within 0.05 eV on a centre and 1 point on a share nine times in ten, but another choice of orbitals often changes a share by 10 to 60% of itself, and typically moves a centre by 0.1 eV, or by 0.3 for an early metal's d and 0.7 for a metal's p."}, "notes": ["Our DFT code projects the states on free atoms' orbitals, made orthogonal by Löwdin's method, and our own script averages over energy, so counts and shares are approximate.", "A shell's centre is the mean energy of the middle 80% of its filled states, over all its element's atoms, and its marks are the means around their 10% and 90% points. Its count includes its share of the bonds, so a formally empty shell has one too.", "Energies are from the Fermi level, and states are counted down to −17 eV. A shell may have gaps between its marks, so its centre is a mean and needn't be a level. Weight in a distant band can pull a mark far out, and the centre too.", "Densities of states are of both spins, and are converged to about 5%, except beside narrow peaks and in dips. Those at the Fermi level are averaged over about 0.1 eV, so beside a steep edge they take in its tail.", "The rest of the states lies in shells that aren't named, such as most elements' outer s, or in no orbital, as between the atoms. Most metals' empty p shells aren't projected on, so their neighbours' counts and shares take in part of that weight.", "The d shell of Y is wide enough to take in part of the neighbours' states, so its weight in the filled states and at the Fermi level can be too high."], "values": {"filled_shells": {"Y 4d": {"electrons_per_atom": 2.0, "centre_eV": -2.05, "lower_mark_eV": -6.8, "upper_mark_eV": -0.4}, "Ge 4s": {"electrons_per_atom": 1.4, "centre_eV": -8.1, "lower_mark_eV": -9.3, "upper_mark_eV": -6.4}, "Ge 4p": {"electrons_per_atom": 3.2, "centre_eV": -1.91, "lower_mark_eV": -3.5, "upper_mark_eV": -0.6}}, "states_at_the_fermi_level_per_eV_per_atom": 0.43, "mean_states_per_eV_per_atom_in_ranges_from_the_fermi_level": {"−1.5 to 0 eV": 0.7, "−0.3 to 0 eV": 0.53, "0 to 0.3 eV": 0.25, "0 to 1.5 eV": 0.52}, "shares_at_the_fermi_level_percent": {"Y 4d": 66, "Ge 4p": 28, "Ge 4s": 2, "the rest": 5}, "states_at_the_fermi_level_per_eV_per_atom_of_its_element": {"Y 4d": 0.51, "Ge 4s": 0.018, "Ge 4p": 0.27}}, "structure": {"cell": {"a": 14.751, "b": 7.705, "c": 7.717}, "sites": [["Y", "4a", 0, 0, 0], ["Y", "16g", 0.1391, 0.1711, 0.3336], ["Ge", "8d", 0.2029, 0, 0], ["Ge", "8f", 0, 0.1271, 0.6281]], "relaxed_in": "r²SCAN", "starting_structure": "a guess, made by putting other elements into another crystal's structure, and relaxing or resizing it with learned potentials"}, "ground_state": {"method": "r²SCAN", "program": "our DFT code", "energy_above_hull_meV_per_atom": 10, "magnetic_order": "none"}, "notes_on_the_results": {"notes": ["Within 1.5 eV of the Fermi level the density of states, per eV and atom and averaged over about 0.1 eV, is highest (1.18) at −1.40 eV. It stays above half of that from −2.43 to −0.98 eV, which reaches beyond those 1.5 eV. Within 1.5 eV of the Fermi level it is lowest (0.18) at +0.30 eV.", "The remaining notes are on the crystal's structure and ground state.", "The crystal's relaxation began in space group P2_1/c with 36 atoms in the primitive cell, and ended within 0.03 Å of the higher symmetry of space group Cmce."]}, "run_times": {"this_property": ["Our DFT code, r²SCAN single point with density of states (18 atoms, 5×5×5 k-mesh, 900-point k-mesh for the density of states): 47 s on 16 vCPUs (AMD EPYC)."]}}